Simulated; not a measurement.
{"material": "P2₁/c As₂S₃(010) on P-3m1 GeSb₄Te₇(0001)", "family": "junctions of semiconductors and insulators", "design": {"substrate": "GeSb4Te7", "film": "As2S3", "fit": 1}, "method": "Our DFT code. r²SCAN+rVV10 with PAW at 480 eV and a dipole correction, on two stoichiometric slabs that meet at one interface, in vacuum. A metal's slab is about 12 Å thick, and another's about 18 to 22 Å, or less in the densest crystals. The learned potential PET-MAD, with D3, thins the strained film, relaxes each slab's far face, and searches the placings of a few stored endings. It moves a magnetic metal, and some other magnets, only as a whole, and those thin as a usual metal does. For up to three pairs of endings, DFT then relaxes up to 6 Å on each side of the interface, with the rest of the film rigid, and the same atoms of each slab alone. The values are those of the pair with the highest work of separation less the cost of its two cuts, which is the potential's less what the bare slabs gain in DFT. Band edges are the unstrained bulk crystals' in HSE06, plus spin–orbit shifts from r²SCAN in VASP where an element is as heavy as Cu (in a magnet, only with Se, Br, Te or I). They are lined up by the atoms' potentials in each slab's middle, and followed to the interface along any field there. Where a metal's carriers enter r²SCAN's own bands, they are read just behind the relaxed atoms. The crystals were relaxed once beforehand in VASP's r²SCAN+rVV10, and PET-MAD ranked their faces.", "check_against_measurements": {"summary": "The valence offsets were compared with published measurements on 103 pairs, whatever face was measured, and the conduction offsets on 40, many of them derived from measured gaps. They were 0.91 and 0.93 eV off (root mean square). Half of the valence offsets were within 0.38 eV, but 19 missed by over 1 eV, and the worst by 3.9 eV. Sorted afterwards, those with a face that is said to be made neutral by a partly filled plane, or with a warning of a field, did no better than predicting no change, and those with a gap of over 6 eV were about 1.2 eV off. The work and the dipole are unchecked. About a fifth of the library was added after this comparison: most of its magnets, ordered alloys and semimetals, every crystal of over 24 atoms, and those with Pr, Nd or a noble gas.", "properties": {"valence offset": {"bar": "missed, with a mean error in a change of 0.92 eV, against a bar of 0.35 and 1.76 for predicting no change", "least_change_taken_as_resolved": "0.95 eV"}, "conduction offset": {"bar": "missed, with a mean error in a change of 0.70 eV, against a bar of 0.35 and 1.42 for predicting no change", "least_change_taken_as_resolved": "0.95 eV"}}}, "no_result": "The band edges of bulk GeSb₄Te₇ couldn't be calculated, so no DFT was run on the interface. The electrons did not reach self-consistency.", "run_times": ["structure search with the learned potential PET-MAD and D3 (152 atoms): 228 s on 16 vCPUs (Intel Xeon).", "r²SCAN+rVV10 potentials and edges of a bulk crystal in our DFT code, 2 runs (12 to 20 atoms): 8 to 17 s each on 16 vCPUs (AMD EPYC).", "HSE06 band edges of a bulk crystal in our DFT code, 2 runs (12 to 20 atoms): 20 to 36 s each on 16 vCPUs (AMD EPYC)."]}